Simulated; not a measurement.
{"material": "amorphous Al₄₃Si₃₉Y₁₈ oxide", "family": "silicate, aluminate and oxynitride glasses", "design": {"Al": 43, "Mg": 0, "Sr": 0, "La": 0, "Y": 18, "Sc": 0, "Ta": 0, "Ti": 0, "nitrogen": 0}, "nominal_atomic_percent": {"Al": 15.96, "Si": 14.47, "Y": 6.68, "O": 62.89}, "method": "One small cell of this glass, which a learned potential quenched from the melt. r²SCAN in the DFT code relaxed the atoms without spin, in a cell whose volume the potential had set, and HSE06 was run on the result. A gap lies between a cell's highest filled and lowest empty levels at Γ, so tail and defect states count. The formation energy is from the elements' crystals and O₂ and N₂ molecules, with no correction. The quench is many orders of magnitude faster than any real melt's, and the glass has no hydrogen or pores, so a deposited film may be denser or lighter. This composition may crystallise or unmix when it is really melted.", "check_against_measurements": "None of these values has been checked against measurements.", "atoms_in_the_cell": {"Al": 12, "O": 49, "Si": 11, "Y": 6}, "shows_crystalline_order": false, "formation_energy_ev_per_atom": -3.206, "r2scan_gap_ev": 4.939, "hse06_gap_ev": 6.025, "relaxation": {"converged": true, "steps": 6, "energy_change_ev": -0.059, "largest_force_left_ev_per_angstrom": 0.054}, "structure_from_the_learned_potential": {"cubic_cell_side_angstrom": 10.109, "positions_angstrom": {"Al": [[4.802, 8.151, 7.768], [7.025, 10.023, 3.911], [6.499, 4.776, 9.954], [4.961, 3.693, 7.384], [0.495, 1.989, 0.176], [4.249, 10.004, 2.609], [9.426, 5.474, 9.737], [7.954, 1.901, 0.062], [1.602, 8.673, 6.676], [3.198, 2.101, 0.444], [9.312, 0.438, 2.662], [2.537, 9.717, 9.072]], "O": [[3.155, 8.776, 7.592], [1.446, 4.607, 5.534], [7.968, 5.999, 5.075], [9.303, 2.195, 8.931], [3.89, 1.487, 1.971], [0.488, 6.751, 9.398], [9.811, 5.227, 1.317], [5.085, 4.432, 5.708], [2.787, 2.567, 5.022], [5.586, 2.086, 7.581], [5.728, 5.266, 1.366], [5.387, 0.491, 3.845], [0.844, 9.141, 8.252], [7.216, 8.56, 4.781], [2.787, 9.322, 3.231], [7.681, 9.805, 2.293], [4.099, 0.739, 9.339], [6.078, 4.701, 8.281], [1.812, 1.045, 9.758], [1.253, 6.104, 3.495], [8.474, 2.863, 6.287], [5.645, 6.509, 4.086], [3.659, 4.222, 2.819], [6.762, 0.768, 9.685], [3.22, 3.701, 7.455], [7.739, 6.075, 9.835], [1.021, 7.162, 6.072], [4.072, 3.691, 0.219], [3.374, 6.285, 1.153], [4.983, 7.537, 9.452], [0.207, 9.036, 3.02], [5.781, 9.55, 7.71], [5.406, 6.885, 6.695], [7.732, 6.982, 2.606], [0.842, 1.238, 3.274], [4.921, 8.626, 1.65], [9.282, 4.606, 8.135], [2.613, 8.525, 0.304], [1.602, 3.035, 1.021], [9.263, 1.449, 1.182], [6.918, 3.199, 3.979], [9.395, 3.519, 3.789], [9.359, 8.647, 0.335], [1.402, 9.823, 5.426], [8.388, 1.069, 4.261], [3.308, 6.415, 5.186], [0.867, 2.672, 7.057], [8.604, 7.873, 7.973], [7.454, 3.475, 0.57]], "Si": [[4.839, 6.026, 5.4], [7.2, 7.093, 4.155], [4.151, 4.819, 1.401], [3.992, 7.727, 0.624], [8.311, 2.676, 4.65], [9.832, 8.158, 8.954], [2.163, 3.341, 6.313], [1.411, 9.899, 3.83], [5.561, 0.793, 8.536], [9.508, 3.091, 7.539], [1.705, 6.152, 5.042]], "Y": [[7.198, 8.287, 0.786], [1.415, 3.488, 3.17], [4.747, 2.671, 3.971], [0.85, 7.267, 1.667], [7.975, 4.75, 2.491], [7.633, 6.128, 7.226]]}}, "structure_relaxed_by_dft": {"cubic_cell_side_angstrom": 10.109, "positions_angstrom": {"Al": [[4.808, 8.168, 7.735], [7.009, 10.011, 3.94], [6.533, 4.79, 9.94], [4.971, 3.719, 7.381], [0.497, 1.957, 0.2], [4.235, 9.979, 2.62], [9.444, 5.468, 9.771], [7.95, 1.904, 0.055], [1.585, 8.692, 6.663], [3.196, 2.082, 0.452], [9.301, 0.426, 2.668], [2.544, 9.71, 9.063]], "O": [[3.15, 8.774, 7.575], [1.412, 4.631, 5.569], [7.953, 5.975, 5.042], [9.323, 2.194, 8.94], [3.876, 1.472, 1.987], [0.487, 6.76, 9.443], [9.834, 5.221, 1.357], [5.086, 4.442, 5.707], [2.76, 2.602, 4.996], [5.594, 2.108, 7.565], [5.734, 5.254, 1.347], [5.37, 0.474, 3.863], [0.84, 9.14, 8.258], [7.207, 8.539, 4.791], [2.754, 9.298, 3.211], [7.666, 9.795, 2.316], [4.101, 0.738, 9.313], [6.1, 4.72, 8.274], [1.814, 1.008, 9.798], [1.291, 6.088, 3.497], [8.486, 2.896, 6.299], [5.625, 6.507, 4.071], [3.649, 4.211, 2.789], [6.747, 0.791, 9.663], [3.227, 3.705, 7.448], [7.765, 6.09, 9.859], [0.997, 7.195, 6.043], [4.079, 3.662, 0.212], [3.385, 6.275, 1.13], [4.999, 7.564, 9.432], [0.184, 9.026, 3.036], [5.785, 9.57, 7.664], [5.432, 6.892, 6.682], [7.713, 6.974, 2.604], [0.826, 1.232, 3.253], [4.926, 8.611, 1.645], [9.304, 4.609, 8.156], [2.624, 8.516, 0.298], [1.598, 3.032, 1.018], [9.242, 1.448, 1.19], [6.901, 3.183, 4.007], [9.378, 3.503, 3.791], [9.357, 8.669, 0.332], [1.405, 9.857, 5.42], [8.374, 1.061, 4.285], [3.3, 6.423, 5.226], [0.89, 2.663, 7.065], [8.618, 7.857, 7.973], [7.486, 3.492, 0.558]], "Si": [[4.836, 6.029, 5.4], [7.179, 7.083, 4.151], [4.159, 4.802, 1.374], [4.006, 7.721, 0.603], [8.299, 2.668, 4.666], [9.836, 8.153, 8.964], [2.164, 3.368, 6.309], [1.391, 9.901, 3.822], [5.558, 0.803, 8.51], [9.529, 3.097, 7.549], [1.703, 6.158, 5.058]], "Y": [[7.216, 8.267, 0.809], [1.4, 3.526, 3.157], [4.724, 2.656, 3.959], [0.885, 7.289, 1.687], [7.978, 4.743, 2.509], [7.656, 6.128, 7.205]]}}, "run_times": ["a learned potential's quench at 7 K/ps in LAMMPS, 4 melts to a run, 4 runs (396 to 399 atoms): 3,021 to 3,450 s each on 4 vCPUs (AMD EPYC, Intel Xeon).", "a learned potential's quench of 6 small cells in LAMMPS (81 atoms): 193 s on 4 vCPUs (AMD EPYC).", "r²SCAN relaxation, 6 runs (78 to 81 atoms): 30 to 88 s each on 16 vCPUs (Intel Xeon).", "r²SCAN single point, 6 runs (78 to 81 atoms): 8 to 12 s each on 16 vCPUs (AMD EPYC, Intel Xeon).", "HSE06 single point, 6 runs (78 to 81 atoms): 14 to 27 s each on 16 vCPUs (AMD EPYC, Intel Xeon)."]}